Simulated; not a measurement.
{"property": "nucleation of a metal on a surface: a small cluster, flat against heaped", "metal": "Ir", "atoms": 6, "substrate": "Pt(111)", "series": ["Ir clusters on Pt(111), by the number of atoms", "Clusters of 6 atoms on Pt(111), by the metal", "Clusters of 6 Ir atoms, by the substrate"], "slab": "The slab was cut from the bulk crystal, and its lowest 32 atoms are held. Its cell has 64 atoms.", "method": "Plane-wave PAW DFT, with a dipole correction, a 3×3 k-mesh and 0.15 eV of Gaussian smearing, from which the energies are extrapolated to none. r²SCAN+rVV10 (cutoff 570 eV) chose the structures. RPBE (420 eV) and PBEsol (420 eV) relaxed those again wherever they give a value, with no wider search. Each of these has its own lattice constant. In the DFT code each final energy had a search for lower electronic states with collinear spins, which doesn't try every magnetic order. There is no spin–orbit, zero-point or thermal term, and no vibrations were calculated. The free atom is in each method's lowest state, which needn't be the real atom's.", "search": "The learned potentials PET-MAD-S v1.6.0 and PET-OMat-S v1.0.0 (with D3) relaxed 240 random, grown and altered starts, and any that split or came within 4.3 Å of its periodic image was dropped. r²SCAN+rVV10 at 450 eV on a 2×2 k-mesh shifted off Γ began to relax 15 of their low structures, and went on with 3, of which 2 had the full settings. A potential also chose some of the relaxations' steps, but every structure here ends on DFT's own forces (at most 0.06 eV/Å, or 0.08 in the other relaxed methods).", "definitions": "A cluster is heaped if an atom sits on top of others, or stands over 1.2 Å above one and clearly further from the slab, so an upright one counts. Any other is called flat, and can be tilted, puckered or even three-dimensional. Either may be a saddle. One under which a bond of the slab has parted counts apart, as reacted. Reactions, alloying and defects weren't searched for. But for their difference, the energies are of the lower of flat and heaped, and a positive binding is a gain.", "known_errors": "This method missed our own marks against measurements. In r²SCAN+rVV10, dimers' binding on metals had a median error of 47% (0.09 eV; always guessing the measured median gives 34%), too strong in 6 of 14, with the right sign in 10 of 11 changes over 0.1 eV. Lone atoms' binding, nearly all on metals, had a median error of 26% (0.53 eV; always guessing the measured median gives 15%), too strong in 21 of 26, with the right sign in 48 of 62 changes over 0.1 eV. Whether the flat cluster of six is the lower gave the observed wetting in 50 of 59 pairs, and wrongly said 'wets' in 9 and 'does not wet' in 0, while guessing that metals alone are wetted gets 50. No nitride, silica or passivated face was among these. A search of twice the effort from another seed, on 25 random pairs of this sort, ended over 0.1 eV lower for 8 of 129 structures and as much higher for 1 (by at most 1.2 eV, or 11% of that one's binding against free atoms). It found 6 forms that the first hadn't, and missed 3. With a denser mesh (and a metal one layer thicker) or a wider sheet, the binding per atom of 12 clusters of four against free atoms moved by at most 0.09 eV (2%). Heaped less flat moved by at most 0.11 eV (10% of its mean size), but for one case whose new search missed the lowest heap, by 2.0 eV.", "doubts": ["Some of these results are doubtful; see the notes after them."], "energies_eV": {"heaped less flat, for the whole cluster (positive if flat is lower)": {"r²SCAN+rVV10": 0.59, "RPBE": 0.61, "PBEsol": 0.73}, "binding per atom, against lone adatoms": {"r²SCAN+rVV10": 1.14, "RPBE": 1.01, "PBEsol": 1.35}, "binding of the last atom, against a lone adatom": {"r²SCAN+rVV10": 1.72, "RPBE": 1.65, "PBEsol": 2.1}, "energy per atom over the bulk metal": {"r²SCAN+rVV10": 1.4, "RPBE": 1.21, "PBEsol": 1.45}, "binding per atom, against free atoms": {"r²SCAN+rVV10": 6.17, "RPBE": 5.32, "PBEsol": 6.93}, "binding against two clusters, of 4 and 2 atoms": {"r²SCAN+rVV10": 2.26, "RPBE": 2.09, "PBEsol": 2.61}, "binding against two clusters, of 3 and 3 atoms": {"r²SCAN+rVV10": 2.46, "RPBE": 1.97, "PBEsol": 2.67}}, "agreement_on_the_sign": {"heaped less flat, for the whole cluster (positive if flat is lower)": "all 3 methods agree", "binding per atom, against lone adatoms": "all 3 methods agree"}, "structures_in_r²SCAN+rVV10": {"surface_cell_ang": [[11.1, 0.0], [5.55, 9.62]], "flat": {"shape": "planar", "raised_atoms": 0, "distances_between_neighbours_ang": [2.52, 2.52, 2.52, 2.52, 2.52, 2.52, 2.56, 2.56, 2.56], "each_atom's_nearest_in_the_slab_ang": ["Pt 2.58, Pt 2.58, Pt 2.64", "Pt 2.65, Pt 2.65, Pt 2.67", "Pt 2.65, Pt 2.65, Pt 2.67", "Pt 2.58, Pt 2.58, Pt 2.64", "Pt 2.65, Pt 2.65, Pt 2.67", "Pt 2.58, Pt 2.58, Pt 2.64"], "heights_over_the_clean_slab's_highest_atom_but_H_ang": [2.05, 1.98, 1.98, 2.05, 1.98, 2.05], "largest_move_of_a_slab_atom_but_H_ang": 0.26, "bader_charge_e": 0.34, "atoms'_Hirshfeld_moments_muB": [0.3, 0.6, 0.6, 0.3, 0.6, 0.3], "moment_of_the_cell_muB": 4.7, "work_function_eV": 5.11, "binding_within_the_cluster_lifted_off_and_frozen_eV": 21.29, "binding_of_that_frozen_cluster_to_the_slab_eV": 15.75, "distance_to_its_periodic_image_ang": 6.1, "atoms_from_its_middle_ang": ["Ir -2.52 -1.46 0.03", "Ir -1.28 0.74 -0.04", "Ir 1.28 0.74 -0.04", "Ir 0.00 2.91 0.04", "Ir 0.00 -1.48 -0.04", "Ir 2.52 -1.46 0.04"], "nearest_slab_atoms_ang": ["Pt -1.40 -2.54 -2.01", "Pt 1.40 -2.54 -2.01", "Pt -2.90 0.06 -2.01", "Pt -1.50 2.48 -2.01", "Pt 2.90 0.06 -2.01", "Pt 1.50 2.48 -2.01", "Pt -4.20 -2.42 -1.76", "Pt 4.20 -2.42 -1.76", "Pt 0.00 4.85 -1.76", "Pt 0.00 0.00 -2.26"]}, "heaped": {"shape": "three-dimensional", "raised_atoms": 1, "distances_between_neighbours_ang": [2.44, 2.5, 2.5, 2.51, 2.51, 2.52, 2.54, 2.54, 2.7, 2.7], "each_atom's_nearest_in_the_slab_ang": ["Pt 2.58, Pt 2.58, Pt 2.60", "Pt 2.56, Pt 2.70, Pt 2.73", "Pt 2.56, Pt 2.70, Pt 2.73", "Pt 2.57, Pt 2.57, Pt 2.63", "Pt 3.74", "Pt 2.58, Pt 2.58, Pt 2.60"], "heights_over_the_clean_slab's_highest_atom_but_H_ang": [1.97, 2.07, 2.07, 1.88, 3.41, 1.97], "largest_move_of_a_slab_atom_but_H_ang": 0.32, "bader_charge_e": 0.51, "atoms'_Hirshfeld_moments_muB": [0.8, 0.7, 0.7, 0.6, 0.9, 0.8], "moment_of_the_cell_muB": 8.9, "work_function_eV": 5.23, "binding_within_the_cluster_lifted_off_and_frozen_eV": 21.7, "binding_of_that_frozen_cluster_to_the_slab_eV": 14.75, "distance_to_its_periodic_image_ang": 6.6, "atoms_from_its_middle_ang": ["Ir -2.03 0.28 -0.26", "Ir 1.71 -1.59 -0.16", "Ir -0.52 2.28 -0.16", "Ir 1.63 0.94 -0.35", "Ir -0.01 -0.01 1.19", "Ir -0.78 -1.90 -0.26"], "nearest_slab_atoms_ang": ["Pt 0.59 2.00 -2.45", "Pt 2.03 -0.49 -2.45", "Pt -2.33 2.01 -2.14", "Pt 0.58 -3.03 -2.14", "Pt -2.29 -2.94 -2.07", "Pt -3.69 -0.52 -2.07", "Pt -0.83 -0.48 -2.43", "Pt 3.38 1.95 -2.03", "Pt 3.34 -2.90 -1.91", "Pt -0.84 4.34 -1.91"]}}, "lone_adatom": {"binding_against_the_free_atom_eV": {"r²SCAN+rVV10": 5.04, "RPBE": 4.31, "PBEsol": 5.58}, "in_r²SCAN+rVV10": {"each_atom's_nearest_in_the_slab_ang": ["Pt 2.43, Pt 2.43, Pt 2.43"], "heights_over_the_clean_slab's_highest_atom_but_H_ang": [1.67], "largest_move_of_a_slab_atom_but_H_ang": 0.25, "bader_charge_e": 0.13, "atoms'_Hirshfeld_moments_muB": [1.4], "moment_of_the_cell_muB": 8.5, "work_function_eV": 5.34}}, "free_atom's_unpaired_electrons": {"r²SCAN+rVV10": 3.0, "RPBE": 3.0, "PBEsol": 3.0}, "bulk_metal_cohesive_energy_eV": {"r²SCAN+rVV10": 7.58, "RPBE": 6.53, "PBEsol": 8.38}, "clean_slab_in_r²SCAN+rVV10": {"work_function_eV": 5.83}, "other_runs": "Those of the lone adatom, the clean slab and the other references are in this pair's record of two atoms, and each smaller cluster's in its own.", "notes_on_the_results": {"doubts": ["Under the lone adatom, the slab's own moment changed by +7 μB in r²SCAN+rVV10.", "Under the flat cluster of 5, the slab's own moment changed by +7 μB in r²SCAN+rVV10.", "The program questioned the state or energy of the heaped cluster of 5 in r²SCAN+rVV10 (unconfirmed_state), the heaped cluster in RPBE (unconfirmed_state) and the clean slab in r²SCAN+rVV10 (unconfirmed_nonmagnetic_state)."]}, "run_times": ["search for a cluster's structures on the learned potential PET-MAD-S v1.6.0 (70 atoms): 885 s on 8 vCPUs (AMD EPYC).", "search for a cluster's structures on the learned potential PET-OMat-S v1.0.0 (70 atoms): 201 s on 8 vCPUs (Intel Xeon).", "r²SCAN+rVV10 points of a first look at a cluster (first steps chosen on PET-MAD-S v1.6.0, corrected to them), in the DFT code, 11 runs (70 atoms): 193 to 2,509 s each on 8 vCPUs (AMD EPYC, Intel Xeon).", "r²SCAN+rVV10 points of a first look at a cluster (first steps chosen on PET-OMat-S v1.0.0, corrected to them), in the DFT code, 4 runs (70 atoms): 215 to 469 s each on 8 vCPUs (AMD EPYC, Intel Xeon).", "r²SCAN+rVV10 points that relax a cluster, with the search for lower states (first steps chosen on PET-MAD-S v1.6.0, corrected to them), in the DFT code, 2 runs (70 atoms): 1,404 to 2,614 s each on 16 vCPUs (AMD EPYC, Intel Xeon).", "RPBE points that relax a cluster, with the search for lower states (first steps chosen on PET-MAD-S v1.6.0, corrected to them), in the DFT code, 2 runs (70 atoms): 1,099 to 1,159 s each on 16 vCPUs (Intel Xeon).", "PBEsol points that relax a cluster, with the search for lower states (first steps chosen on PET-MAD-S v1.6.0, corrected to them), in the DFT code, 2 runs (70 atoms): 376 to 639 s each on 16 vCPUs (AMD EPYC).", "r²SCAN+rVV10 single points of a cluster lifted off its slab, with the search for lower states, in the DFT code, 2 runs (6 atoms): 413 to 734 s each on 8 vCPUs (AMD EPYC, Intel Xeon)."]}